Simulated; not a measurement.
{"series": "Wet etching by HF₂⁻, with 2 further water molecules: SiF₃ bound to SiH₃ through a bridge", "what_changes": "the bridge", "about": "These values are gathered from the members' own records, and the series may have further members that aren't given here. A pair of members is compared in the methods that have both. The methods disagree on it if two put it in opposite orders, each by more than any stated margin, and it's otherwise too close to tell if one is within that margin. Signs are counted likewise. A percentage is null where the mean size is within the margin. Agreement between methods doesn't show that they're right.", "quantities": [{"quantity": "the free-energy barrier at 25 °C, in kJ/mol, as the largest rise from the separate reactants, their complex or an intermediate", "methods_and_checks": ["Each cluster is a free molecule, whose name gives the bond that breaks after a dash, or as atoms 1 and 2 of its SMILES, and one step's rate isn't a film's etch rate. The functionals' values are def2-TZVPD single points by PySCF 2.15.1, in SMD water unless another continuum is named, on B3LYP-D4's structures, which a learned potential proposed, and with B3LYP-D4's vibrations. Any CCSD(T) is Psi4 1.11's DLPNO, with MP2's correction to the basis limit and ωB97M-V's solvation. The separate reactants are the cluster alone, and the etchant with its waters, each at 1 mol/L but for water, which is pure. Every method's barrier is along the path whose top is the lowest found by ωB97M-V, though it may start from a minimum beside that path, and every method's highest free energy is on that same path, which needn't be the lowest by the other methods. These calculations missed their check against measurements. ωB97M-V's barriers are 13 kJ/mol (17%) off on average for molecules in water, and order 49 of 53 clearly different pairs rightly, but its differences are about as far off as the measured ones are large. Against films' etch rates it's 27 kJ/mol (30%) off for Si, Ge and their compounds, and 44 (54%) too low for metals' oxides. It orders only 24 of 35 clear pairs of films rightly, and wrongly makes nitride faster than silica in dilute HF, and Ge slower than Si in H₂O₂."], "members": [{"member": "SiF₃–OSiH₃", "note": "Associative. Its record lists a doubt.", "ωB97M-V": 35.6, "PBE0-D3(BJ)": 39.3, "LC-ωPBE-D3(BJ)": 41.6, "CCSD(T)": 40.6, "ωB97M-V in C-PCM": 38.8}, {"member": "SiF₃–NHSiH₃", "note": "Associative. Its record lists a doubt.", "PBE0-D3(BJ)": 34.1, "r²SCAN-D4": 31.3, "LC-ωPBE-D3(BJ)": 37.0, "CCSD(T)": 36.0, "ωB97M-V in C-PCM": 31.7}, {"member": "SiF₃–N(SiH₃)₂", "note": "Associative.", "ωB97M-V": 37.3, "PBE0-D3(BJ)": 44.5, "LC-ωPBE-D3(BJ)": 38.4, "CCSD(T)": 51.3, "ωB97M-V in C-PCM": 53.8}]}, {"quantity": "the path's highest free energy above the separate reactants at 25 °C, in kJ/mol", "methods_and_checks": ["Each cluster is a free molecule, whose name gives the bond that breaks after a dash, or as atoms 1 and 2 of its SMILES, and one step's rate isn't a film's etch rate. The functionals' values are def2-TZVPD single points by PySCF 2.15.1, in SMD water unless another continuum is named, on B3LYP-D4's structures, which a learned potential proposed, and with B3LYP-D4's vibrations. Any CCSD(T) is Psi4 1.11's DLPNO, with MP2's correction to the basis limit and ωB97M-V's solvation. The separate reactants are the cluster alone, and the etchant with its waters, each at 1 mol/L but for water, which is pure. Every method's barrier is along the path whose top is the lowest found by ωB97M-V, though it may start from a minimum beside that path, and every method's highest free energy is on that same path, which needn't be the lowest by the other methods. These calculations missed their check against measurements. ωB97M-V's barriers are 13 kJ/mol (17%) off on average for molecules in water, and order 49 of 53 clearly different pairs rightly, but its differences are about as far off as the measured ones are large. Against films' etch rates it's 27 kJ/mol (30%) off for Si, Ge and their compounds, and 44 (54%) too low for metals' oxides. It orders only 24 of 35 clear pairs of films rightly, and wrongly makes nitride faster than silica in dilute HF, and Ge slower than Si in H₂O₂."], "members": [{"member": "SiF₃–OSiH₃", "ωB97M-V": 35.6, "PBE0-D3(BJ)": 39.3, "LC-ωPBE-D3(BJ)": 41.6, "CCSD(T)": 40.6, "ωB97M-V in C-PCM": 38.8}, {"member": "SiF₃–NHSiH₃", "ωB97M-V": 29.7, "PBE0-D3(BJ)": 34.1, "r²SCAN-D4": 23.0, "LC-ωPBE-D3(BJ)": 37.0, "CCSD(T)": 36.0, "ωB97M-V in C-PCM": 31.7}, {"member": "SiF₃–N(SiH₃)₂", "ωB97M-V": 29.9, "PBE0-D3(BJ)": 39.2, "r²SCAN-D4": 27.3, "LC-ωPBE-D3(BJ)": 38.1, "CCSD(T)": 42.9, "ωB97M-V in C-PCM": 38.6}]}]}